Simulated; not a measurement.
{"material": "amorphous Ge₃₁As₈Se₆₁", "family": "chalcogenide glasses", "design": {"Ge": 31, "As": 8, "Sb": 0, "Si": 0, "Ga": 0, "chalcogens": {"Se": 100}}, "nominal_atomic_percent": {"Ge": 31, "As": 8, "Se": 61.0}, "method": "One small cell of this glass, which a learned potential quenched from the melt. r²SCAN-D3 in the DFT code relaxed the atoms without spin, in a cell whose volume the potential had set, and HSE06 was run on the result. A gap lies between a cell's highest filled and lowest empty levels at Γ. The gap without tail states leaves about four orbitals per hundred atoms out of each band. The formation energy is from the elements' crystals, with no correction. The quench is many orders of magnitude faster than any real melt's, and the glass has no hydrogen or pores, so a deposited film may be denser or lighter. This composition may crystallise or unmix when it is really melted. In tests r²SCAN-D3 lowered the potential's resting cells by 20 to 75 meV/atom, so the potential's structures are approximate.", "check_against_measurements": "None of these values has been checked against measurements.", "atoms_in_the_cell": {"As": 6, "Ge": 25, "Se": 49}, "shows_crystalline_order": false, "formation_energy_ev_per_atom": -0.153, "r2scan_gap_ev": 0.932, "r2scan_gap_without_tail_states_ev": 1.575, "hse06_gap_ev": 1.388, "hse06_gap_without_tail_states_ev": 2.055, "relaxation": {"converged": true, "steps": 26, "energy_change_ev": -2.029, "largest_force_left_ev_per_angstrom": 0.044}, "structure_from_the_learned_potential": {"cubic_cell_side_angstrom": 13.48, "positions_angstrom": {"As": [[13.073, 5.668, 8.119], [7.975, 5.362, 10.054], [11.96, 10.745, 2.819], [3.96, 7.898, 13.109], [0.98, 8.429, 3.848], [5.737, 1.59, 3.089]], "Ge": [[4.679, 9.046, 5.819], [7.26, 7.289, 5.288], [12.941, 2.811, 5.002], [8.358, 9.653, 8.042], [6.864, 10.652, 12.905], [11.776, 10.069, 8.846], [9.638, 7.603, 8.133], [4.215, 0.539, 9.189], [1.189, 13.037, 9.306], [10.584, 2.537, 7.788], [0.967, 9.852, 10.785], [2.759, 7.353, 8.6], [9.03, 8.792, 2.497], [6.348, 7.271, 10.333], [6.69, 0.655, 6.452], [3.164, 2.481, 11.797], [13.362, 3.802, 1.612], [3.577, 3.544, 1.699], [9.495, 2.757, 11.752], [9.21, 1.555, 4.666], [13.219, 2.333, 11.335], [8.469, 13.402, 12.415], [11.787, 13.368, 0.297], [12.436, 7.353, 1.566], [4.868, 9.497, 2.209]], "Se": [[11.695, 13.137, 2.762], [0.058, 10.531, 4.625], [12.911, 5.557, 0.081], [11.906, 8.006, 7.455], [6.663, 9.574, 9.705], [11.347, 0.976, 5.984], [7.12, 9.708, 5.825], [4.928, 6.75, 5.372], [12.597, 0.319, 10.194], [9.909, 11.449, 8.31], [5.566, 3.995, 2.928], [3.517, 9.502, 7.831], [7.883, 4.409, 12.269], [10.459, 8.381, 0.634], [9.352, 11.246, 12.507], [12.484, 6.968, 3.888], [4.517, 5.994, 9.493], [1.461, 3.529, 10.326], [4.703, 1.24, 5.261], [11.425, 3.862, 10.949], [3.749, 1.184, 1.757], [8.447, 5.972, 6.868], [6.24, 13.1, 12.985], [10.071, 10.08, 4.188], [8.108, 12.864, 5.096], [6.32, 7.518, 12.715], [3.007, 12.712, 10.833], [3.926, 10.303, 0.137], [8.103, 2.634, 6.73], [5.001, 2.529, 10.126], [0.258, 1.785, 0.206], [1.184, 7.43, 10.369], [12.005, 9.697, 11.153], [7.149, 10.36, 2.046], [9.772, 6.893, 10.407], [4.349, 7.213, 1.923], [8.153, 6.702, 3.162], [8.73, 1.042, 10.329], [11.545, 3.383, 3.031], [3.69, 4.559, 13.068], [3.753, 10.422, 4.093], [0.498, 10.927, 8.256], [6.087, 12.796, 8.341], [2.374, 0.786, 7.667], [1.583, 6.116, 6.869], [1.753, 4.398, 2.991], [0.87, 8.774, 1.451], [9.697, 1.496, 0.38], [11.646, 4.514, 6.435]]}}, "structure_relaxed_by_dft": {"cubic_cell_side_angstrom": 13.48, "positions_angstrom": {"As": [[13.145, 5.619, 8.109], [8.208, 5.533, 10.173], [11.901, 10.888, 2.455], [3.872, 7.726, 13.37], [0.936, 8.47, 3.238], [5.485, 1.61, 3.078]], "Ge": [[4.838, 9.044, 6.098], [7.524, 7.316, 5.618], [13.15, 2.427, 5.03], [8.476, 9.695, 8.301], [6.913, 10.783, 13.129], [11.443, 10.097, 9.366], [10.269, 7.938, 8.349], [4.036, 0.442, 8.819], [1.068, 12.885, 9.075], [10.774, 2.009, 7.896], [1.022, 9.893, 10.721], [2.803, 7.224, 8.698], [9.011, 8.878, 2.657], [6.401, 7.238, 10.513], [6.66, 0.772, 6.336], [3.244, 2.29, 11.601], [13.257, 3.869, 1.517], [3.525, 3.63, 1.436], [9.501, 2.883, 11.814], [9.366, 1.67, 4.762], [13.215, 2.326, 11.116], [8.32, 0.071, 12.601], [11.611, 0.009, 0.138], [12.094, 7.297, 1.296], [4.846, 9.456, 2.456]], "Se": [[11.779, 13.28, 2.58], [0.323, 10.707, 3.886], [12.17, 5.337, 13.475], [12.264, 7.572, 7.038], [6.843, 9.537, 10.023], [11.463, 0.661, 5.872], [7.258, 9.737, 6.06], [5.185, 6.797, 5.482], [12.57, 0.251, 10.12], [9.669, 11.681, 8.722], [5.572, 3.978, 2.593], [3.495, 9.437, 7.982], [8.094, 4.668, 12.435], [9.987, 8.295, 0.591], [9.384, 11.516, 12.916], [12.385, 7.139, 3.61], [4.726, 5.988, 9.369], [1.514, 3.255, 10.025], [4.713, 1.777, 5.393], [11.398, 3.793, 10.714], [3.431, 1.283, 1.826], [8.654, 6.19, 7.274], [6.116, 13.178, 13.187], [10.191, 10.322, 4.09], [7.973, 13.085, 4.814], [6.204, 7.4, 12.881], [2.948, 12.577, 10.508], [3.775, 10.212, 0.508], [8.181, 2.538, 6.945], [4.857, 2.444, 9.66], [0.115, 1.865, 0.024], [1.149, 7.419, 10.344], [12.197, 10.007, 11.618], [7.095, 10.373, 2.344], [10.101, 6.995, 10.532], [4.372, 7.165, 2.215], [8.436, 6.77, 3.508], [8.636, 1.142, 10.486], [11.681, 3.256, 3.116], [3.558, 4.516, 12.779], [3.911, 10.434, 4.429], [0.168, 10.738, 8.337], [5.898, 12.687, 7.975], [2.165, 0.452, 7.267], [1.821, 5.85, 6.977], [1.721, 4.656, 2.645], [0.545, 8.598, 0.834], [9.651, 1.736, 0.46], [11.886, 4.02, 6.625]]}}, "run_times": ["a learned potential's quench at 0.5 K/ps in LAMMPS, 4 melts to a run, 4 runs (400 atoms): 6,482 to 6,546 s each on 4 vCPUs (AMD EPYC).", "a learned potential's quench of 6 small cells in LAMMPS (80 atoms): 233 s on 4 vCPUs (AMD EPYC).", "r²SCAN-D3 relaxation, 6 runs (77 to 83 atoms): 171 to 330 s each on 16 vCPUs (AMD EPYC).", "r²SCAN-D3 single point, 6 runs (77 to 83 atoms): 14 to 18 s each on 16 vCPUs (AMD EPYC, Intel Xeon).", "HSE06 single point, 6 runs (77 to 83 atoms): 31 to 49 s each on 16 vCPUs (AMD EPYC, Intel Xeon)."]}